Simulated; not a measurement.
{"material": "Fm-3m Rb₂O(100) on Cm AlGa₃N₄(010) [wurtzite (11-20)]", "family": "junctions of semiconductors and insulators", "design": {"substrate": "AlGa3N4", "film": "Rb2O", "fit": 1}, "method": "One abrupt interface between two stoichiometric slabs in vacuum, at 0 K, with the film strained to the substrate. Indices are on the axes of each space group's standard setting. Each crystal was relaxed beforehand in r²SCAN+rVV10 in VASP. The learned potential PET-MAD ranked its faces and endings, and with D3 chose the arrangement, and but for magnetic metals and some other magnets set the film's thinning and inner displacements and each slab's far face, which DFT holds as they are. r²SCAN+rVV10 in our DFT code (PAW, 480 eV, dipole correction) relaxed up to 6 Å on each side of the interface, and the same atoms of each slab alone, for up to three pairs of endings. The values are those of the pair with the highest work of separation less the cost of its two cuts, which is the potential's less what the bare slabs gain in DFT. Band edges are those of the unstrained bulk crystals in HSE06, plus any spin–orbit shift from r²SCAN in VASP, lined up by the atoms' potentials in each slab's middle, and followed to the interface along any field there.", "check_against_measurements": {"summary": "The valence offsets were compared with published measurements on 103 pairs, whatever face was measured, and the conduction offsets on 40, many of them derived from measured gaps. They were 0.91 and 0.93 eV off (root mean square). Half of the valence offsets were within 0.38 eV, but 19 missed by over 1 eV, and the worst by 3.9 eV. Sorted afterwards, those with a face that is said to be made neutral by a partly filled plane, or with a warning of a field, did no better than predicting no change, and those with a gap of over 6 eV were about 1.2 eV off. The work and the dipole are unchecked. About a fifth of the library was added after this comparison: most of its magnets, ordered alloys and semimetals, every crystal of over 24 atoms, and those with Pr, Nd or a noble gas.", "properties": {"valence offset": {"bar": "missed, with a mean error in a change of 0.92 eV, against a bar of 0.35 and 1.76 for predicting no change", "least_change_taken_as_resolved": "0.95 eV"}, "conduction offset": {"bar": "missed, with a mean error in a change of 0.70 eV, against a bar of 0.35 and 1.42 for predicting no change", "least_change_taken_as_resolved": "0.95 eV"}}}, "known_limit": "Our DFT code often warns that a k-mesh, which is shifted off Γ, lacks the crystal's symmetry. For 107 bulk crystals with that warning, the HSE06 gaps were within 0.1 eV of VASP's. Its effect on the slabs is untested.", "warnings": ["AlGa₃N₄ is a small ordered cell, which stands for a crystal whose mixed atoms are usually disordered. Its gap and band edges may differ from a random one's by a few tenths of an eV.", "Nothing tests how far the two crystals would react in time, or whether this interface could be grown. Other faces, endings or oxygen contents can give very different values."], "caution": "Some of these results are doubtful; see the notes after them.", "substrate": {"formula": "AlGa3N4", "space_group": "Cm", "lattice_lengths_A": [11.642, 3.161, 5.475], "face": "(010)", "cells_in_the_ending": 1, "outer_planes_before_relaxing": "AlGa₃N₄, AlGa₃N₄ at 1.6 Å", "on_the_relaxed_bare_face": "each element's outermost atom lies at a depth of 0.0 Å for N, 0.2 Å for Ga and 0.3 Å for Al", "hse06_gap_eV": 3.73, "r2scan_rvv10_gap_without_spin_orbit_coupling_eV": 2.87, "spin_orbit_coupling_included": true, "bare_ionisation_energy_eV": 6.68, "bare_electron_affinity_eV": 2.95}, "film": {"formula": "Rb2O", "space_group": "Fm-3m", "lattice_lengths_A": [6.706, 6.706, 6.706], "face": "(100)", "cells_in_the_ending": 1, "outer_planes_before_relaxing": "Rb, O at 1.7 Å (the cut goes through a plane of Rb₂, and leaves it partly filled, with Rb)", "on_the_relaxed_bare_face": "each element's outermost atom lies at a depth of 0.0 Å for Rb and 1.3 Å for O", "note": "The lattice lengths are the unstrained crystal's, and the bare levels the strained film's.", "hse06_gap_eV": 2.75, "r2scan_rvv10_gap_without_spin_orbit_coupling_eV": 1.77, "spin_orbit_coupling_included": true, "bare_ionisation_energy_eV": 2.07, "bare_electron_affinity_eV": -0.68}, "fit": "5 cells of Rb₂O(100) on 2 of AlGa₃N₄(010), with [031] along [101], in 112.5 Å² and 282 atoms; the film is strained by +3.3% and −3.1% in the plane and +0.2% along its normal", "values": {"valence_offset_eV": 2.73, "conduction_offset_eV": 1.74, "work_of_separation_J_per_m2": 0.33, "shortest_distance_across_A": 3.02, "interface_dipole_eV": -1.89, "alignment": "staggered (type II), with the lower conduction edge in AlGa₃N₄ and the higher valence edge in Rb₂O"}, "standard_errors": {}, "definitions": {"valence_offset_eV": "The film's valence edge less the substrate's.", "conduction_offset_eV": "The film's conduction edge less the substrate's.", "work_of_separation_J_per_m2": "The energy to part the interface into two relaxed slabs, with the film still strained.", "shortest_distance_across_A": "The shortest distance between an atom of the substrate and one of the film.", "interface_dipole_eV": "How far joining raises the film's levels against the substrate's, from where a common vacuum level puts them."}, "search": ["the learned potential PET-MAD, with D3's dispersion, relaxed 32 placings, and has a work of separation of 0.59 J/m² for this one", "AlGa₃N₄ ends, before relaxing and in one cell of its face, in AlGa₃N₄, AlGa₃N₄ at 1.6 Å", "Rb₂O ends, before relaxing and in one cell of its face, in Rb, O at 1.7 Å (the cut goes through a plane of Rb₂, and leaves it partly filled, with Rb)", "AlGa₃N₄'s indices are on its ordered cell's axes, and its (010) is the (11-20) face of its parent wurtzite"], "other_endings": [], "bonding": "shortest distance across 3.02 Å (Rb–N, the film's atom first); contacts within 1.17 times their covalent radii and 0.7 Å of both atoms' shortest: Rb–N 4.4 per nm² at 3.02–3.25 Å, Rb–Ga 4.4 per nm² at 3.20–3.57 Å", "structure": {"cell_A": [[0.001, 10.274, 0.0], [-10.951, 0.0, 0.0], [0.0, 0.0, 53.76]], "symbols": "Ga Ga Ga Al N N N N Ga Ga Ga Al N N N N Ga Ga Ga Al N N N N Ga Ga Ga Al N N N N Ga Ga Ga Al N N N N Ga Ga Ga Al N N N N Ga Ga Ga Al N N N N Ga Ga Ga Al N N N N Ga Ga Ga Al N N N N Ga Ga Ga Al N N N N Ga Ga Ga Al N N N N Ga Ga Ga Al N N N N Ga Ga Ga Al N N N N Ga Ga Ga Al N N N N Ga Ga Ga Al N N N N Ga Ga Ga Al N N N N Ga Ga Ga Al N N N N Ga Ga Ga Al N N N N Ga Ga Ga Al N N N N Ga Ga Ga Al N N N N Ga Ga Ga Al N N N N Ga Ga Ga Al N N N N Ga Ga Ga Al N N N N Ga Ga Ga Al N N N N Rb O Rb Rb O Rb Rb O Rb Rb O Rb Rb O Rb Rb O Rb Rb O Rb Rb O Rb Rb O Rb Rb O Rb Rb O Rb Rb O Rb Rb O Rb Rb O Rb Rb O Rb Rb O Rb Rb O Rb Rb O Rb Rb O Rb Rb O Rb Rb O Rb Rb O Rb Rb O Rb Rb O Rb Rb O Rb Rb O Rb Rb O Rb Rb O Rb Rb O Rb Rb O Rb", "substrate_atoms": 192, "positions_from_the_learned_potential_A": [[-2.94, 5.03, 7.19], [-4.39, 2.45, 7.21], [-2.92, 10.17, 7.2], [-4.38, 7.61, 7.23], [-2.72, 3.22, 7.05], [-4.6, 0.65, 6.94], [-2.76, 8.36, 7.0], [-4.57, 5.85, 6.99], [-0.03, 0.0, 8.51], [-1.81, 7.72, 8.52], [-5.49, 5.15, 8.51], [-1.81, 2.59, 8.54], [-5.44, 8.32, 8.58], [-1.83, 5.78, 8.55], [-0.04, 3.2, 8.56], [-1.83, 0.69, 8.55], [-2.74, 5.14, 10.16], [-4.56, 2.58, 10.17], [-2.74, 0.01, 10.17], [-4.55, 7.72, 10.17], [-2.69, 3.17, 10.15], [-4.58, 0.63, 10.13], [-2.76, 8.34, 10.14], [-4.57, 5.81, 10.14], [0.0, 10.27, 11.73], [-1.82, 7.72, 11.73], [-5.47, 5.16, 11.73], [-1.82, 2.59, 11.73], [-5.43, 8.31, 11.73], [-1.82, 5.77, 11.73], [-0.03, 3.21, 11.73], [-1.82, 0.69, 11.73], [-2.74, 5.14, 13.31], [-4.56, 2.58, 13.31], [-2.73, 0.02, 13.31], [-4.56, 7.72, 13.31], [-2.7, 3.17, 13.31], [-4.56, 0.64, 13.31], [-2.77, 8.34, 13.31], [-4.55, 5.83, 13.31], [0.0, 10.27, 14.89], [-1.82, 7.72, 14.89], [-5.47, 5.16, 14.89], [-1.82, 2.59, 14.89], [-5.43, 8.31, 14.89], [-1.82, 5.77, 14.89], [-0.03, 3.21, 14.89], [-1.82, 0.69, 14.89], [-2.74, 5.14, 16.47], [-4.56, 2.58, 16.47], [-2.73, 0.02, 16.47], [-4.56, 7.72, 16.47], [-2.7, 3.17, 16.47], [-4.56, 0.64, 16.47], [-2.77, 8.34, 16.47], [-4.55, 5.83, 16.47], [0.0, 10.27, 18.05], [-1.82, 7.72, 18.05], [-5.47, 5.16, 18.05], [-1.82, 2.59, 18.05], [-5.43, 8.31, 18.05], [-1.82, 5.77, 18.05], [-0.03, 3.21, 18.05], [-1.82, 0.69, 18.05], [-2.74, 5.14, 19.62], [-4.56, 2.58, 19.61], [-2.73, 0.02, 19.62], [-4.56, 7.72, 19.61], [-2.7, 3.18, 19.63], [-4.56, 0.64, 19.64], [-2.78, 8.35, 19.63], [-4.55, 5.83, 19.64], [-0.01, 10.27, 21.17], [-1.82, 7.71, 21.16], [-5.48, 5.15, 21.16], [-1.81, 2.58, 21.17], [-5.43, 8.31, 21.21], [-1.84, 5.77, 21.23], [-0.02, 3.19, 21.22], [-1.83, 0.68, 21.24], [-2.77, 5.12, 22.82], [-4.53, 2.57, 22.81], [-2.75, 0.02, 22.84], [-4.54, 7.72, 22.79], [-2.69, 3.17, 22.79], [-4.56, 0.64, 22.82], [-2.78, 8.34, 22.8], [-4.57, 5.82, 22.81], [-0.2, 10.15, 24.13], [-1.65, 7.55, 24.08], [-5.67, 5.01, 24.11], [-1.61, 2.44, 24.11], [-5.45, 8.33, 24.33], [-1.88, 5.76, 24.42], [-10.95, 3.2, 24.39], [-1.84, 0.69, 24.44], [-8.41, 5.03, 7.19], [-9.87, 2.45, 7.21], [-8.39, 10.17, 7.2], [-9.86, 7.61, 7.23], [-8.2, 3.22, 7.05], [-10.07, 0.65, 6.94], [-8.24, 8.36, 7.0], [-10.05, 5.85, 6.99], [-5.5, 0.0, 8.51], [-7.28, 7.72, 8.52], [-0.01, 5.15, 8.51], [-7.29, 2.59, 8.54], [-10.91, 8.32, 8.58], [-7.3, 5.78, 8.55], [-5.52, 3.2, 8.56], [-7.3, 0.69, 8.55], [-8.22, 5.14, 10.16], [-10.03, 2.58, 10.17], [-8.21, 0.01, 10.17], [-10.03, 7.72, 10.17], [-8.17, 3.17, 10.15], [-10.05, 0.63, 10.13], [-8.24, 8.34, 10.14], [-10.04, 5.81, 10.14], [-5.47, 10.27, 11.73], [-7.3, 7.72, 11.73], [-10.94, 5.16, 11.73], [-7.3, 2.59, 11.73], [-10.91, 8.31, 11.73], [-7.3, 5.77, 11.73], [-5.51, 3.21, 11.73], [-7.29, 0.69, 11.73], [-8.21, 5.14, 13.31], [-10.04, 2.58, 13.31], [-8.2, 0.02, 13.31], [-10.03, 7.72, 13.31], [-8.17, 3.17, 13.31], [-10.04, 0.64, 13.31], [-8.25, 8.34, 13.31], [-10.03, 5.83, 13.31], [-5.47, 10.27, 14.89], [-7.3, 7.72, 14.89], [-10.94, 5.16, 14.89], [-7.3, 2.59, 14.89], [-10.91, 8.31, 14.89], [-7.3, 5.77, 14.89], [-5.51, 3.21, 14.89], [-7.29, 0.69, 14.89], [-8.21, 5.14, 16.47], [-10.04, 2.58, 16.47], [-8.2, 0.02, 16.47], [-10.03, 7.72, 16.47], [-8.17, 3.17, 16.47], [-10.04, 0.64, 16.47], [-8.25, 8.34, 16.47], [-10.03, 5.83, 16.47], [-5.47, 10.27, 18.05], [-7.3, 7.72, 18.05], [-10.94, 5.16, 18.05], [-7.3, 2.59, 18.05], [-10.91, 8.31, 18.05], [-7.3, 5.77, 18.05], [-5.51, 3.21, 18.05], [-7.29, 0.69, 18.05], [-8.21, 5.14, 19.62], [-10.03, 2.58, 19.61], [-8.2, 0.02, 19.62], [-10.04, 7.72, 19.62], [-8.17, 3.18, 19.63], [-10.03, 0.64, 19.63], [-8.25, 8.35, 19.63], [-10.03, 5.83, 19.64], [-5.48, 10.27, 21.18], [-7.29, 7.71, 21.15], [-0.01, 5.15, 21.17], [-7.29, 2.58, 21.16], [-10.91, 8.31, 21.22], [-7.31, 5.77, 21.23], [-5.5, 3.2, 21.22], [-7.3, 0.68, 21.23], [-8.24, 5.13, 22.82], [-10.01, 2.58, 22.81], [-8.23, 0.02, 22.81], [-10.03, 7.72, 22.8], [-8.16, 3.18, 22.78], [-10.04, 0.64, 22.81], [-8.26, 8.35, 22.78], [-10.04, 5.82, 22.82], [-5.68, 10.15, 24.14], [-7.12, 7.57, 24.05], [-0.22, 5.0, 24.1], [-7.09, 2.45, 24.08], [-10.93, 8.33, 24.35], [-7.34, 5.78, 24.44], [-5.48, 3.21, 24.39], [-7.32, 0.7, 24.4], [-5.15, 10.08, 46.82], [-2.98, 0.82, 45.37], [-4.08, 2.86, 43.97], [-5.18, 10.06, 43.51], [-6.28, 1.84, 41.96], [-5.18, 10.06, 40.32], [-4.09, 2.87, 40.32], [-2.99, 0.81, 38.64], [-4.09, 2.87, 36.96], [-5.18, 10.06, 36.96], [-6.27, 1.84, 35.28], [-5.18, 10.06, 33.6], [-4.09, 2.87, 33.6], [-2.99, 0.8, 32.11], [-4.22, 2.85, 30.44], [-5.19, 10.08, 30.04], [-6.42, 1.72, 28.62], [-4.24, 2.48, 27.08], [-0.77, 1.86, 46.82], [-9.55, 2.87, 45.37], [-10.65, 4.92, 43.97], [-0.8, 1.84, 43.51], [-1.9, 3.9, 41.96], [-0.8, 1.84, 40.32], [-10.66, 4.92, 40.32], [-9.56, 2.87, 38.64], [-10.66, 4.92, 36.96], [-0.8, 1.84, 36.96], [-1.89, 3.89, 35.28], [-0.8, 1.84, 33.6], [-10.66, 4.92, 33.6], [-9.6, 2.94, 31.94], [-10.77, 4.86, 30.19], [-0.88, 1.78, 29.97], [-2.33, 3.63, 28.79], [-9.4, 5.97, 26.61], [-2.96, 5.97, 46.82], [-0.79, 6.98, 45.37], [-1.89, 9.03, 43.97], [-2.99, 5.95, 43.51], [-4.09, 8.01, 41.96], [-2.99, 5.95, 40.32], [-1.89, 9.03, 40.32], [-0.8, 6.98, 38.64], [-1.89, 9.03, 36.96], [-2.99, 5.95, 36.96], [-4.08, 8.0, 35.28], [-2.99, 5.95, 33.6], [-1.89, 9.03, 33.6], [-0.77, 6.88, 31.99], [-1.82, 8.98, 30.44], [-3.0, 5.92, 29.94], [-3.82, 8.21, 28.77], [-1.8, 9.33, 27.16], [-9.53, 8.02, 46.82], [-7.36, 9.03, 45.37], [-8.46, 0.81, 43.97], [-9.56, 8.01, 43.51], [-10.66, 10.06, 41.96], [-9.56, 8.0, 40.32], [-8.47, 0.81, 40.32], [-7.37, 9.03, 38.64], [-8.47, 0.81, 36.96], [-9.56, 8.0, 36.96], [-10.65, 10.06, 35.28], [-9.56, 8.0, 33.6], [-8.47, 0.81, 33.6], [-7.39, 9.05, 32.08], [-8.5, 0.85, 30.39], [-9.48, 8.0, 30.09], [-10.63, 9.98, 28.71], [-8.52, 0.61, 27.12], [-7.34, 3.91, 46.82], [-5.17, 4.92, 45.37], [-6.27, 6.97, 43.97], [-7.37, 3.9, 43.51], [-8.47, 5.95, 41.96], [-7.37, 3.89, 40.32], [-6.28, 6.98, 40.32], [-5.18, 4.92, 38.64], [-6.28, 6.98, 36.96], [-7.37, 3.89, 36.96], [-8.46, 5.95, 35.28], [-7.37, 3.89, 33.6], [-6.28, 6.98, 33.6], [-5.2, 4.94, 32.06], [-6.18, 7.03, 30.42], [-7.39, 3.94, 29.83], [-8.03, 6.27, 28.62], [-5.51, 7.19, 27.12]], "relaxed_positions_A": [[-2.94, 5.03, 7.19], [-4.39, 2.45, 7.21], [-2.92, 10.17, 7.2], [-4.38, 7.61, 7.23], [-2.72, 3.22, 7.05], [-4.6, 0.65, 6.94], [-2.76, 8.36, 7.0], [-4.57, 5.85, 6.99], [-0.03, 0.0, 8.51], [-1.81, 7.72, 8.52], [-5.49, 5.15, 8.51], [-1.81, 2.59, 8.54], [-5.44, 8.32, 8.58], [-1.83, 5.78, 8.55], [-0.04, 3.2, 8.56], [-1.83, 0.69, 8.55], [-2.74, 5.14, 10.16], [-4.56, 2.58, 10.17], [-2.74, 0.01, 10.17], [-4.55, 7.72, 10.17], [-2.69, 3.17, 10.15], [-4.58, 0.63, 10.13], [-2.76, 8.34, 10.14], [-4.57, 5.81, 10.14], [0.0, 10.27, 11.73], [-1.82, 7.72, 11.73], [-5.47, 5.16, 11.73], [-1.82, 2.59, 11.73], [-5.43, 8.31, 11.73], [-1.82, 5.77, 11.73], [-0.03, 3.21, 11.73], [-1.82, 0.69, 11.73], [-2.74, 5.14, 13.31], [-4.56, 2.58, 13.31], [-2.73, 0.02, 13.31], [-4.56, 7.72, 13.31], [-2.7, 3.17, 13.31], [-4.56, 0.64, 13.31], [-2.77, 8.34, 13.31], [-4.55, 5.83, 13.31], [0.0, 10.27, 14.89], [-1.82, 7.72, 14.89], [-5.47, 5.16, 14.89], [-1.82, 2.59, 14.89], [-5.43, 8.31, 14.89], [-1.82, 5.77, 14.89], [-0.03, 3.21, 14.89], [-1.82, 0.69, 14.89], [-2.74, 5.14, 16.47], [-4.56, 2.58, 16.47], [-2.73, 0.02, 16.47], [-4.56, 7.72, 16.47], [-2.7, 3.17, 16.47], [-4.56, 0.64, 16.47], [-2.77, 8.34, 16.47], [-4.55, 5.83, 16.47], [0.0, 10.27, 18.05], [-1.82, 7.72, 18.05], [-5.47, 5.16, 18.05], [-1.82, 2.59, 18.05], [-5.43, 8.31, 18.05], [-1.82, 5.77, 18.05], [-0.03, 3.21, 18.05], [-1.82, 0.69, 18.05], [-2.74, 5.14, 19.63], [-4.56, 2.58, 19.63], [-2.73, 0.02, 19.64], [-4.56, 7.72, 19.63], [-2.7, 3.18, 19.63], [-4.56, 0.64, 19.63], [-2.77, 8.35, 19.62], [-4.55, 5.82, 19.63], [-0.01, 10.27, 21.2], [-1.82, 7.71, 21.19], [-5.48, 5.15, 21.19], [-1.81, 2.58, 21.19], [-5.43, 8.31, 21.2], [-1.84, 5.77, 21.22], [-0.02, 3.2, 21.21], [-1.83, 0.68, 21.22], [-2.76, 5.13, 22.84], [-4.54, 2.58, 22.83], [-2.74, 0.02, 22.85], [-4.56, 7.73, 22.81], [-2.69, 3.18, 22.79], [-4.56, 0.64, 22.81], [-2.79, 8.35, 22.79], [-4.57, 5.83, 22.79], [-0.16, 10.18, 24.2], [-1.69, 7.58, 24.15], [-5.64, 5.05, 24.18], [-1.63, 2.48, 24.17], [-5.47, 8.34, 24.32], [-1.87, 5.77, 24.41], [-10.95, 3.22, 24.36], [-1.83, 0.71, 24.41], [-8.41, 5.03, 7.19], [-9.87, 2.45, 7.21], [-8.39, 10.17, 7.2], [-9.86, 7.61, 7.23], [-8.2, 3.22, 7.05], [-10.07, 0.65, 6.94], [-8.24, 8.36, 7.0], [-10.05, 5.85, 6.99], [-5.5, 0.0, 8.51], [-7.28, 7.72, 8.52], [-0.01, 5.15, 8.51], [-7.29, 2.59, 8.54], [-10.91, 8.32, 8.58], [-7.3, 5.78, 8.55], [-5.52, 3.2, 8.56], [-7.3, 0.69, 8.55], [-8.22, 5.14, 10.16], [-10.03, 2.58, 10.17], [-8.21, 0.01, 10.17], [-10.03, 7.72, 10.17], [-8.17, 3.17, 10.15], [-10.05, 0.63, 10.13], [-8.24, 8.34, 10.14], [-10.04, 5.81, 10.14], [-5.47, 10.27, 11.73], [-7.3, 7.72, 11.73], [-10.94, 5.16, 11.73], [-7.3, 2.59, 11.73], [-10.91, 8.31, 11.73], [-7.3, 5.77, 11.73], [-5.51, 3.21, 11.73], [-7.29, 0.69, 11.73], [-8.21, 5.14, 13.31], [-10.04, 2.58, 13.31], [-8.2, 0.02, 13.31], [-10.03, 7.72, 13.31], [-8.17, 3.17, 13.31], [-10.04, 0.64, 13.31], [-8.25, 8.34, 13.31], [-10.03, 5.83, 13.31], [-5.47, 10.27, 14.89], [-7.3, 7.72, 14.89], [-10.94, 5.16, 14.89], [-7.3, 2.59, 14.89], [-10.91, 8.31, 14.89], [-7.3, 5.77, 14.89], [-5.51, 3.21, 14.89], [-7.29, 0.69, 14.89], [-8.21, 5.14, 16.47], [-10.04, 2.58, 16.47], [-8.2, 0.02, 16.47], [-10.03, 7.72, 16.47], [-8.17, 3.17, 16.47], [-10.04, 0.64, 16.47], [-8.25, 8.34, 16.47], [-10.03, 5.83, 16.47], [-5.47, 10.27, 18.05], [-7.3, 7.72, 18.05], [-10.94, 5.16, 18.05], [-7.3, 2.59, 18.05], [-10.91, 8.31, 18.05], [-7.3, 5.77, 18.05], [-5.51, 3.21, 18.05], [-7.29, 0.69, 18.05], [-8.21, 5.14, 19.63], [-10.04, 2.58, 19.63], [-8.2, 0.02, 19.63], [-10.04, 7.72, 19.63], [-8.18, 3.18, 19.62], [-10.04, 0.64, 19.63], [-8.25, 8.35, 19.62], [-10.03, 5.82, 19.63], [-5.48, 10.27, 21.2], [-7.3, 7.71, 21.18], [-0.0, 5.15, 21.19], [-7.29, 2.58, 21.18], [-10.91, 8.31, 21.2], [-7.31, 5.77, 21.22], [-5.5, 3.2, 21.21], [-7.3, 0.68, 21.21], [-8.24, 5.14, 22.84], [-10.01, 2.58, 22.82], [-8.22, 0.03, 22.83], [-10.04, 7.73, 22.81], [-8.17, 3.19, 22.77], [-10.04, 0.65, 22.8], [-8.27, 8.35, 22.77], [-10.04, 5.83, 22.8], [-5.64, 10.18, 24.23], [-7.17, 7.61, 24.15], [-0.17, 5.04, 24.2], [-7.12, 2.48, 24.14], [-10.95, 8.34, 24.33], [-7.35, 5.79, 24.43], [-5.49, 3.23, 24.37], [-7.31, 0.71, 24.38], [-5.19, 10.05, 46.83], [-3.01, 0.79, 45.38], [-4.12, 2.84, 43.98], [-5.21, 10.04, 43.52], [-6.31, 1.82, 41.98], [-5.22, 10.04, 40.33], [-4.12, 2.84, 40.34], [-3.02, 0.79, 38.66], [-4.12, 2.84, 36.98], [-5.22, 10.04, 36.98], [-6.31, 1.82, 35.3], [-5.22, 10.04, 33.62], [-4.12, 2.84, 33.62], [-3.02, 0.78, 32.04], [-4.23, 2.86, 30.46], [-5.18, 10.1, 30.08], [-6.44, 1.78, 28.64], [-4.28, 2.52, 27.14], [-0.81, 1.84, 46.83], [-9.58, 2.85, 45.38], [-10.69, 4.9, 43.98], [-0.83, 1.82, 43.52], [-1.93, 3.87, 41.98], [-0.84, 1.82, 40.33], [-10.69, 4.9, 40.34], [-9.6, 2.84, 38.66], [-10.69, 4.9, 36.98], [-0.84, 1.82, 36.98], [-1.93, 3.87, 35.3], [-0.84, 1.82, 33.62], [-10.69, 4.9, 33.62], [-9.63, 2.93, 31.9], [-10.78, 4.86, 30.21], [-0.89, 1.78, 30.02], [-2.31, 3.67, 28.81], [-9.38, 5.92, 26.74], [-3.0, 5.94, 46.83], [-0.82, 6.96, 45.38], [-1.93, 9.01, 43.98], [-3.02, 5.93, 43.52], [-4.12, 7.98, 41.98], [-3.03, 5.93, 40.33], [-1.93, 9.01, 40.34], [-0.83, 6.95, 38.66], [-1.93, 9.01, 36.98], [-3.03, 5.93, 36.98], [-4.12, 7.98, 35.3], [-3.03, 5.93, 33.62], [-1.93, 9.01, 33.62], [-0.79, 6.86, 31.94], [-1.8, 8.98, 30.45], [-2.99, 5.92, 30.07], [-3.81, 8.19, 28.78], [-1.78, 9.32, 27.21], [-9.57, 8.0, 46.83], [-7.39, 9.01, 45.38], [-8.5, 0.79, 43.98], [-9.59, 7.98, 43.52], [-10.69, 10.04, 41.98], [-9.6, 7.98, 40.33], [-8.5, 0.79, 40.34], [-7.4, 9.01, 38.66], [-8.5, 0.79, 36.98], [-9.6, 7.98, 36.98], [-10.69, 10.04, 35.3], [-9.6, 7.98, 33.62], [-8.5, 0.79, 33.62], [-7.41, 9.05, 32.02], [-8.52, 0.87, 30.4], [-9.44, 7.98, 30.15], [-10.62, 9.96, 28.72], [-8.44, 0.5, 27.17], [-7.38, 3.89, 46.83], [-5.2, 4.9, 45.38], [-6.31, 6.95, 43.98], [-7.4, 3.87, 43.52], [-8.5, 5.93, 41.98], [-7.41, 3.87, 40.33], [-6.31, 6.95, 40.34], [-5.21, 4.9, 38.66], [-6.31, 6.95, 36.98], [-7.41, 3.87, 36.98], [-8.5, 5.93, 35.3], [-7.41, 3.87, 33.62], [-6.31, 6.95, 33.62], [-5.23, 4.93, 32.02], [-6.14, 7.07, 30.44], [-7.37, 3.98, 29.97], [-7.92, 6.28, 28.61], [-5.36, 6.98, 27.16]], "largest_force_eV_per_A": 0.039}, "notes_on_the_results": {"warnings": ["Alone, the slab of Rb₂O has states deep in its gap, as a face that isn't fully reconstructed does. Its bare levels, the dipole and the work may therefore be far from a real surface's, and so may the line-up where the crystals hardly bond.", "The joined cell has rearranged, moving an atom of Rb in Rb₂O by 1.7 Å, and another search could end elsewhere.", "The crystals have begun to react or mix, and the values include that. These atoms have lost at least half of their shortest bonds to their own crystal, and are bonded to the other: 1 Rb of Rb₂O (from O to N).", "Alone, the slab of Rb₂O has rearranged, moving an atom of Rb by 2.3 Å. Its bare levels are that slab's, and the work is measured against it."]}, "run_times": ["structure search with the learned potential PET-MAD and D3 (282 atoms): 927 s on 16 vCPUs (AMD EPYC).", "r²SCAN+rVV10 potentials and edges of a bulk crystal in our DFT code, 2 runs (3 to 8 atoms): 8 to 9 s each on 16 vCPUs (Intel Xeon).", "HSE06 band edges of a bulk crystal in our DFT code, 2 runs (3 to 8 atoms): 5 to 14 s each on 16 vCPUs (AMD EPYC, Intel Xeon).", "r²SCAN+rVV10 relaxation of a slab in our DFT code, 2 runs (90 to 282 atoms): 1,161 to 8,605 s each on 16 vCPUs (Intel Xeon).", "r²SCAN+rVV10 single point of a slab in our DFT code, 2 runs (90 to 282 atoms): 500 to 4,089 s each on 16 vCPUs (Intel Xeon).", "r²SCAN+rVV10 relaxation of a slab in our DFT code (192 atoms): 207 s on 16 vCPUs (Intel Xeon).", "r²SCAN+rVV10 single point of a slab in our DFT code (192 atoms): 83 s on 16 vCPUs (Intel Xeon)."]}